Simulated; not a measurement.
{"material": "Fm-3m Rb₂O(110) on F-43m GaP(110)", "family": "junctions of semiconductors and insulators", "design": {"substrate": "GaP", "film": "Rb2O", "fit": 1}, "method": "One abrupt interface between two stoichiometric slabs in vacuum, at 0 K, with the film strained to the substrate. Indices are on the axes of each space group's standard setting. Each crystal was relaxed beforehand in r²SCAN+rVV10 in VASP. The learned potential PET-MAD ranked its faces and endings, and with D3 chose the arrangement, and but for magnetic metals and some other magnets set the film's thinning and inner displacements and each slab's far face, which DFT holds as they are. r²SCAN+rVV10 in our DFT code (PAW, 480 eV, dipole correction) relaxed up to 6 Å on each side of the interface, and the same atoms of each slab alone, for up to three pairs of endings. The values are those of the pair with the highest work of separation less the cost of its two cuts, which is the potential's less what the bare slabs gain in DFT. Band edges are those of the unstrained bulk crystals in HSE06, plus any spin–orbit shift from r²SCAN in VASP, lined up by the atoms' potentials in each slab's middle, and followed to the interface along any field there.", "check_against_measurements": {"summary": "The valence offsets were compared with published measurements on 103 pairs, whatever face was measured, and the conduction offsets on 40, many of them derived from measured gaps. They were 0.91 and 0.93 eV off (root mean square). Half of the valence offsets were within 0.38 eV, but 19 missed by over 1 eV, and the worst by 3.9 eV. Sorted afterwards, those with a face that is said to be made neutral by a partly filled plane, or with a warning of a field, did no better than predicting no change, and those with a gap of over 6 eV were about 1.2 eV off. The work and the dipole are unchecked. About a fifth of the library was added after this comparison: most of its magnets, ordered alloys and semimetals, every crystal of over 24 atoms, and those with Pr, Nd or a noble gas.", "properties": {"valence offset": {"bar": "missed, with a mean error in a change of 0.92 eV, against a bar of 0.35 and 1.76 for predicting no change", "least_change_taken_as_resolved": "0.95 eV"}, "conduction offset": {"bar": "missed, with a mean error in a change of 0.70 eV, against a bar of 0.35 and 1.42 for predicting no change", "least_change_taken_as_resolved": "0.95 eV"}}}, "known_limit": "Our DFT code often warns that a k-mesh, which is shifted off Γ, lacks the crystal's symmetry. For 107 bulk crystals with that warning, the HSE06 gaps were within 0.1 eV of VASP's. Its effect on the slabs is untested.", "warnings": ["Nothing tests how far the two crystals would react in time, or whether this interface could be grown. Other faces, endings or oxygen contents can give very different values."], "caution": "Some of these results are doubtful; see the notes after them.", "substrate": {"formula": "GaP", "space_group": "F-43m", "lattice_lengths_A": [5.434, 5.434, 5.434], "face": "(110)", "cells_in_the_ending": 1, "outer_planes_before_relaxing": "GaP, GaP at 1.9 Å", "on_the_relaxed_bare_face": "each element's outermost atom lies at a depth of 0.0 Å for P and 0.6 Å for Ga", "hse06_gap_eV": 2.21, "r2scan_rvv10_gap_without_spin_orbit_coupling_eV": 1.79, "spin_orbit_coupling_included": true, "bare_ionisation_energy_eV": 5.75, "bare_electron_affinity_eV": 3.53}, "film": {"formula": "Rb2O", "space_group": "Fm-3m", "lattice_lengths_A": [6.706, 6.706, 6.706], "face": "(110)", "cells_in_the_ending": 1, "outer_planes_before_relaxing": "Rb₂O, Rb₂O at 2.4 Å", "on_the_relaxed_bare_face": "each element's outermost atom lies at a depth of 0.0 Å for Rb and 0.3 Å for O", "note": "The lattice lengths are the unstrained crystal's, and the bare levels the strained film's.", "hse06_gap_eV": 2.75, "r2scan_rvv10_gap_without_spin_orbit_coupling_eV": 1.77, "spin_orbit_coupling_included": true, "bare_ionisation_energy_eV": 3.07, "bare_electron_affinity_eV": 0.32}, "fit": "2 cells of Rb₂O(110) on 3 of GaP(110), with [001] along [1-1-2], in 62.6 Å² and 108 atoms; the film is strained by −0.8% and −0.8% in the plane and +0.9% along its normal", "values": {"valence_offset_eV": 0.73, "conduction_offset_eV": 1.27, "work_of_separation_J_per_m2": 0.93, "shortest_distance_across_A": 1.79, "interface_dipole_eV": -1.95, "alignment": "staggered (type II), with the lower conduction edge in GaP and the higher valence edge in Rb₂O"}, "standard_errors": {}, "definitions": {"valence_offset_eV": "The film's valence edge less the substrate's.", "conduction_offset_eV": "The film's conduction edge less the substrate's.", "work_of_separation_J_per_m2": "The energy to part the interface into two relaxed slabs, with the film still strained.", "shortest_distance_across_A": "The shortest distance between an atom of the substrate and one of the film.", "interface_dipole_eV": "How far joining raises the film's levels against the substrate's, from where a common vacuum level puts them."}, "search": ["the learned potential PET-MAD, with D3's dispersion, relaxed 32 placings, and has a work of separation of 1.04 J/m² for this one", "GaP ends, before relaxing and in one cell of its face, in GaP, GaP at 1.9 Å", "Rb₂O ends, before relaxing and in one cell of its face, in Rb₂O, Rb₂O at 2.4 Å"], "other_endings": [], "bonding": "shortest distance across 1.79 Å (O–Ga, the film's atom first); contacts within 1.17 times their covalent radii and 0.7 Å of both atoms' shortest: O–Ga 1.6 per nm² at 1.79 Å, Rb–P 9.6 per nm² at 3.25–3.63 Å, Rb–Ga 4.8 per nm² at 3.31–3.93 Å", "structure": {"cell_A": [[3.843, 5.434, 0.0], [-7.685, 5.434, 0.0], [0.0, 0.0, 51.2]], "symbols": "Ga P Ga P Ga P Ga P Ga P Ga P Ga P Ga P Ga P Ga P Ga P Ga P Ga P Ga P Ga P Ga P Ga P Ga P Ga P Ga P Ga P Ga P Ga P Ga P Ga P Ga P Ga P Ga P Ga P Ga P Rb Rb O Rb Rb O Rb Rb O Rb Rb O Rb Rb O Rb Rb O Rb Rb O Rb Rb O Rb Rb O Rb Rb O Rb Rb O Rb Rb O Rb Rb O Rb Rb O Rb Rb O Rb Rb O", "substrate_atoms": 60, "positions_from_the_learned_potential_A": [[-1.93, 7.77, 7.46], [-3.85, 6.64, 6.86], [-3.84, 5.44, 8.91], [-5.77, 4.08, 9.0], [-1.92, 8.14, 10.93], [-3.84, 6.77, 10.89], [-3.84, 5.43, 12.83], [-1.92, 9.51, 12.83], [-1.92, 8.15, 14.75], [-3.84, 6.79, 14.75], [-3.84, 5.43, 16.67], [-1.92, 9.51, 16.67], [-1.92, 8.15, 18.59], [-3.84, 6.79, 18.59], [-3.82, 5.41, 20.46], [-1.91, 9.49, 20.53], [-1.87, 8.11, 22.46], [-3.84, 6.81, 22.38], [-3.81, 4.99, 23.78], [-1.94, 9.49, 24.48], [-5.77, 7.77, 7.46], [-0.01, 1.2, 6.86], [-0.0, 0.0, 8.91], [1.92, 4.08, 9.0], [-5.76, 8.14, 10.93], [-0.0, 1.34, 10.89], [0.0, 0.0, 12.83], [1.92, 4.08, 12.83], [1.92, 2.72, 14.75], [0.0, 1.36, 14.75], [0.0, 0.0, 16.67], [1.92, 4.08, 16.67], [1.92, 2.72, 18.59], [0.0, 1.36, 18.59], [-3.84, 10.84, 20.45], [1.91, 4.09, 20.49], [1.91, 2.74, 22.4], [-0.02, 1.41, 22.35], [-3.88, 10.48, 23.75], [1.94, 3.95, 24.4], [-1.93, 2.34, 7.46], [-0.01, 6.64, 6.86], [-0.0, 5.44, 8.91], [-1.92, 4.08, 9.0], [-1.92, 2.7, 10.93], [-0.0, 6.77, 10.89], [0.0, 5.43, 12.83], [-1.92, 4.08, 12.83], [-1.92, 2.72, 14.75], [0.0, 6.79, 14.75], [0.0, 5.43, 16.67], [-1.92, 4.08, 16.67], [-1.92, 2.72, 18.59], [-0.0, 6.79, 18.59], [-0.02, 5.46, 20.57], [-1.92, 4.05, 20.53], [-1.98, 2.72, 22.49], [0.0, 6.72, 22.59], [-0.01, 5.38, 24.66], [-1.93, 3.92, 24.52], [-1.81, 2.84, 44.33], [0.19, 5.66, 44.34], [-0.82, 8.32, 43.97], [-1.78, 6.96, 41.82], [-3.69, 4.26, 41.82], [-0.82, 4.25, 42.01], [-1.77, 2.89, 39.43], [0.15, 5.61, 39.43], [-0.81, 8.33, 39.43], [-1.77, 6.97, 37.04], [-3.7, 4.25, 37.04], [-0.81, 4.25, 37.04], [-1.77, 2.89, 34.65], [0.15, 5.61, 34.65], [-0.81, 8.33, 34.65], [-1.77, 6.97, 32.25], [-3.7, 4.25, 32.25], [-0.81, 4.25, 32.25], [-1.66, 2.86, 29.9], [0.04, 5.74, 29.67], [-0.61, 8.29, 29.96], [-3.93, 3.11, 27.2], [-3.0, 6.87, 26.31], [-0.03, 6.0, 26.36], [-5.65, 5.56, 44.33], [-3.65, 8.38, 44.34], [3.03, 5.61, 43.97], [2.06, 4.24, 41.82], [0.15, 1.54, 41.82], [-4.66, 6.96, 42.01], [-5.62, 5.61, 39.43], [-3.7, 8.33, 39.43], [3.03, 5.61, 39.43], [2.07, 4.25, 37.04], [0.15, 1.53, 37.04], [-4.66, 6.97, 37.04], [-5.62, 5.61, 34.65], [-3.7, 8.33, 34.65], [3.03, 5.61, 34.65], [2.07, 4.25, 32.25], [0.15, 1.53, 32.25], [-4.66, 6.97, 32.25], [-5.68, 5.69, 29.76], [-3.61, 8.34, 29.91], [2.88, 5.7, 30.01], [2.36, 4.64, 27.54], [0.66, 1.71, 26.32], [-5.02, 7.39, 27.86]], "relaxed_positions_A": [[-1.93, 7.77, 7.46], [-3.85, 6.64, 6.86], [-3.84, 5.44, 8.91], [-5.77, 4.08, 9.0], [-1.92, 8.14, 10.93], [-3.84, 6.77, 10.89], [-3.84, 5.43, 12.83], [-1.92, 9.51, 12.83], [-1.92, 8.15, 14.75], [-3.84, 6.79, 14.75], [-3.84, 5.43, 16.67], [-1.92, 9.51, 16.67], [-1.92, 8.15, 18.59], [-3.84, 6.79, 18.59], [-3.83, 5.41, 20.47], [-1.92, 9.49, 20.53], [-1.87, 8.1, 22.47], [-3.84, 6.81, 22.39], [-3.8, 4.99, 23.81], [-1.94, 9.46, 24.48], [-5.77, 7.77, 7.46], [-0.01, 1.2, 6.86], [-0.0, 0.0, 8.91], [1.92, 4.08, 9.0], [-5.76, 8.14, 10.93], [-0.0, 1.34, 10.89], [0.0, 0.0, 12.83], [1.92, 4.08, 12.83], [1.92, 2.72, 14.75], [0.0, 1.36, 14.75], [0.0, 0.0, 16.67], [1.92, 4.08, 16.67], [1.92, 2.72, 18.59], [0.0, 1.36, 18.59], [-3.84, 10.85, 20.47], [1.91, 4.08, 20.5], [1.91, 2.74, 22.43], [-0.02, 1.41, 22.37], [-3.88, 10.49, 23.79], [1.94, 3.94, 24.42], [-1.93, 2.34, 7.46], [-0.01, 6.64, 6.86], [-0.0, 5.44, 8.91], [-1.92, 4.08, 9.0], [-1.92, 2.7, 10.93], [-0.0, 6.77, 10.89], [0.0, 5.43, 12.83], [-1.92, 4.08, 12.83], [-1.92, 2.72, 14.75], [0.0, 6.79, 14.75], [0.0, 5.43, 16.67], [-1.92, 4.08, 16.67], [-1.92, 2.72, 18.59], [0.0, 6.79, 18.59], [-0.02, 5.46, 20.57], [-1.92, 4.05, 20.53], [-1.98, 2.72, 22.51], [0.01, 6.72, 22.58], [0.0, 5.38, 24.65], [-1.92, 3.92, 24.53], [-1.8, 2.88, 44.34], [0.2, 5.7, 44.34], [-0.8, 8.37, 43.97], [-1.77, 7.0, 41.82], [-3.68, 4.3, 41.82], [-0.8, 4.29, 42.01], [-1.76, 2.93, 39.43], [0.16, 5.65, 39.43], [-0.8, 8.37, 39.43], [-1.76, 7.01, 37.04], [-3.68, 4.29, 37.04], [-0.8, 4.29, 37.04], [-1.76, 2.93, 34.65], [0.16, 5.65, 34.65], [-0.8, 8.37, 34.65], [-1.76, 7.01, 32.26], [-3.68, 4.29, 32.26], [-0.8, 4.29, 32.26], [-1.65, 2.91, 29.92], [0.06, 5.77, 29.73], [-0.64, 8.34, 29.92], [-3.91, 3.1, 27.25], [-2.97, 6.85, 26.42], [-0.03, 6.02, 26.32], [-5.64, 5.6, 44.34], [-3.64, 8.42, 44.34], [3.04, 5.65, 43.97], [2.08, 4.28, 41.82], [0.17, 1.58, 41.82], [-4.65, 7.01, 42.01], [-5.6, 5.65, 39.43], [-3.68, 8.37, 39.43], [3.04, 5.65, 39.43], [2.08, 4.29, 37.04], [0.16, 1.58, 37.04], [-4.64, 7.01, 37.04], [-5.6, 5.65, 34.65], [-3.68, 8.37, 34.65], [3.04, 5.65, 34.65], [2.08, 4.29, 32.26], [0.16, 1.58, 32.26], [-4.64, 7.01, 32.26], [-5.67, 5.7, 29.81], [-3.62, 8.38, 29.96], [2.88, 5.74, 29.98], [2.32, 4.64, 27.57], [0.62, 1.71, 26.45], [-5.01, 7.41, 27.88]], "largest_force_eV_per_A": 0.022}, "notes_on_the_results": {"warnings": ["The joined cell has rearranged, moving an atom of Rb in Rb₂O by 2.9 Å, and another search could end elsewhere.", "The crystals have begun to react or mix, and the values include that. These atoms have lost at least half of their shortest bonds to their own crystal, and are bonded to the other: 1 Rb of Rb₂O (from O to P)."]}, "run_times": ["structure search with the learned potential PET-MAD and D3 (108 atoms): 249 s on 16 vCPUs (AMD EPYC).", "r²SCAN+rVV10 potentials and edges of a bulk crystal in our DFT code, 2 runs (2 to 3 atoms): 3 to 9 s each on 16 vCPUs (AMD EPYC, Intel Xeon).", "HSE06 band edges of a bulk crystal in our DFT code, 2 runs (2 to 3 atoms): 5 to 8 s each on 16 vCPUs (AMD EPYC, Intel Xeon).", "r²SCAN+rVV10 relaxation of a slab in our DFT code, 3 runs (48 to 108 atoms): 43 to 674 s each on 16 vCPUs (AMD EPYC, Intel Xeon).", "r²SCAN+rVV10 single point of a slab in our DFT code, 3 runs (48 to 108 atoms): 13 to 100 s each on 16 vCPUs (AMD EPYC)."]}